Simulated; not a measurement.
{"formula": "Nb2V3Ir", "space_group": "P6_3/mmc", "property": "orbital make-up of the electronic states", "method": {"name": "r²SCAN, with Löwdin's projections of the states", "program": "our DFT code", "known_error": "In our tests on 61 crystals, our DFT code and VASP agreed within 0.05 eV on a centre and 1 point on a share nine times in ten, but another choice of orbitals often changes a share by 10 to 60% of itself, and typically moves a centre by 0.1 eV, or by 0.3 for an early metal's d and 0.7 for a metal's p."}, "notes": ["Our DFT code projects the states on free atoms' orbitals, made orthogonal by Löwdin's method, and our own script averages over energy, so counts and shares are approximate.", "A shell's centre is the mean energy of the middle 80% of its filled states, over all its element's atoms, and its marks are the means around their 10% and 90% points. Its count includes its share of the bonds, so a formally empty shell has one too.", "Energies are from the Fermi level, and states are counted down to −12 eV, or −17 for Nb 4d and V 3d. A shell may have gaps between its marks, so its centre is a mean and needn't be a level. Weight in a distant band can pull a mark far out, and the centre too.", "Densities of states are of both spins, and are converged to about 5%, except beside narrow peaks and in dips. Those at the Fermi level are averaged over about 0.1 eV, so beside a steep edge they take in its tail.", "The rest of the states lies in shells that aren't named, such as most elements' outer s, or in no orbital, as between the atoms. Most metals' empty p shells aren't projected on, so their neighbours' counts and shares take in part of that weight.", "These states are calculated without spin–orbit coupling, which would split Ir 5d."], "values": {"filled_shells": {"Nb 4d": {"electrons_per_atom": 4.2, "centre_eV": -2.13, "lower_mark_eV": -4.5, "upper_mark_eV": -0.7}, "V 3d": {"electrons_per_atom": 3.9, "centre_eV": -1.76, "lower_mark_eV": -4.2, "upper_mark_eV": -0.4}, "Ir 5d": {"electrons_per_atom": 7.8, "centre_eV": -3.96, "lower_mark_eV": -4.8, "upper_mark_eV": -1.8}}, "states_at_the_fermi_level_per_eV_per_atom": 0.89, "mean_states_per_eV_per_atom_in_ranges_from_the_fermi_level": {"−1.5 to 0 eV": 1.09, "−0.3 to 0 eV": 0.79, "0 to 0.3 eV": 0.94, "0 to 1.5 eV": 0.96}, "shares_at_the_fermi_level_percent": {"V 3d": 53, "Nb 4d": 29, "Ir 5d": 12, "the rest": 6}, "states_at_the_fermi_level_per_eV_per_atom_of_its_element": {"Nb 4d": 0.79, "V 3d": 0.94, "Ir 5d": 0.63}}, "structure": {"cell": {"a": 5.01, "c": 8.39}, "sites": [["Nb", "4f", "1/3", "2/3", 0.0559], ["V", "6h", 0.8285, 0.657, 0.25], ["Ir", "2a", 0, 0, 0]], "relaxed_in": "r²SCAN", "starting_structure": "a guess, made by putting other elements into another crystal's structure, and relaxing or resizing it with learned potentials"}, "ground_state": {"method": "r²SCAN", "program": "our DFT code", "energy_above_hull_meV_per_atom": 27, "magnetic_order": "none"}, "notes_on_the_results": {"notes": ["Within 1.5 eV of the Fermi level the density of states, per eV and atom and averaged over about 0.1 eV, is highest (1.87) at the lower end of that range. Within 1.5 eV of the Fermi level it is lowest (0.39) at +1.25 eV."]}, "run_times": {"this_property": ["Our DFT code, r²SCAN single point with density of states (12 atoms, 320 k-points, 1,800-point k-mesh for the density of states): 16 s on 16 vCPUs (AMD EPYC)."]}}